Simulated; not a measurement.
{"formula": "Pd3In8Ga", "space_group": "Pm-3m", "property": "orbital make-up of the electronic states", "method": {"name": "r²SCAN, with Löwdin's projections of the states", "program": "our DFT code", "known_error": "In our tests on 61 crystals, our DFT code and VASP agreed within 0.05 eV on a centre and 1 point on a share nine times in ten, but another choice of orbitals often changes a share by 10 to 60% of itself, and typically moves a centre by 0.1 eV, or by 0.3 for an early metal's d and 0.7 for a metal's p."}, "notes": ["Our DFT code projects the states on free atoms' orbitals, made orthogonal by Löwdin's method, and our own script averages over energy, so counts and shares are approximate.", "A shell's centre is the mean energy of the middle 80% of its filled states, over all its element's atoms, and its marks are the means around their 10% and 90% points. Its count includes its share of the bonds, so a formally empty shell has one too.", "Energies are from the Fermi level, and states are counted down to −12 eV, or −17 for In 5s, In 5p, Ga 4s and Ga 4p. A shell may have gaps between its marks, so its centre is a mean and needn't be a level. Weight in a distant band can pull a mark far out, and the centre too.", "Densities of states are of both spins, and are converged to about 5%, except beside narrow peaks and in dips. Those at the Fermi level are averaged over about 0.1 eV, so beside a steep edge they take in its tail.", "The rest of the states lies in shells that aren't named, such as most elements' outer s, or in no orbital, as between the atoms. Most metals' empty p shells aren't projected on, so their neighbours' counts and shares take in part of that weight.", "These states are calculated without spin–orbit coupling, which would split In 5p."], "structure": {"cell": {"a": 6.445}, "sites": [["Pd", "3c", 0, 0.5, 0.5], ["In", "8g", 0.2543, 0.2543, 0.2543], ["Ga", "1a", 0, 0, 0]], "relaxed_in": "r²SCAN", "starting_structure": "a guess, made by putting other elements into another crystal's structure, and relaxing or resizing it with learned potentials"}, "values": {"filled_shells": {"Pd 4d": {"electrons_per_atom": 9.3, "centre_eV": -3.47, "lower_mark_eV": -4.7, "upper_mark_eV": -2.3}, "In 5s": {"electrons_per_atom": 1.1, "centre_eV": -5.58, "lower_mark_eV": -8.6, "upper_mark_eV": -1.3}, "In 5p": {"electrons_per_atom": 1.9, "centre_eV": -3.34, "lower_mark_eV": -7.6, "upper_mark_eV": -0.6}, "Ga 4s": {"electrons_per_atom": 1.1, "centre_eV": -6.56, "lower_mark_eV": -9.6, "upper_mark_eV": -2.7}, "Ga 4p": {"electrons_per_atom": 2.4, "centre_eV": -3.53, "lower_mark_eV": -7.5, "upper_mark_eV": -0.7}}, "states_at_the_fermi_level_per_eV_per_atom": 0.36, "mean_states_per_eV_per_atom_in_ranges_from_the_fermi_level": {"−1.5 to 0 eV": 0.4, "−0.3 to 0 eV": 0.32, "0 to 0.3 eV": 0.29, "0 to 1.5 eV": 0.32}, "shares_at_the_fermi_level_percent": {"In 5p": 59, "In 5s": 18, "Pd 4d": 11, "Ga 4p": 7, "Ga 4s": 1, "the rest": 4}, "states_at_the_fermi_level_per_eV_per_atom_of_its_element": {"Pd 4d": 0.15, "In 5s": 0.098, "In 5p": 0.31, "Ga 4s": 0.03, "Ga 4p": 0.29}}, "ground_state": {"method": "r²SCAN", "program": "our DFT code", "energy_above_hull_meV_per_atom": 0, "magnetic_order": "none"}, "notes_on_the_results": {"notes": ["Within 1.5 eV of the Fermi level the density of states, per eV and atom and averaged over about 0.1 eV, is highest (0.49) at −1.35 eV. Within 1.5 eV of the Fermi level it is lowest (0.28) at +0.20 eV."]}, "run_times": {"this_property": ["Our DFT code, r²SCAN single point with density of states (12 atoms, 6×6×6 k-mesh, 10×10×10 k-mesh for the density of states): 43 s on 4 vCPUs (AMD EPYC)."]}}